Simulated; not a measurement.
{"material": "amorphous Mg₄₄Si₃₈Al₁₈ oxide", "family": "silicate, aluminate and oxynitride glasses", "design": {"Al": 18, "Mg": 44, "Sr": 0, "La": 0, "Y": 0, "Sc": 0, "Ta": 0, "Ti": 0, "nitrogen": 0}, "nominal_atomic_percent": {"Mg": 17.81, "Si": 15.38, "Al": 7.29, "O": 59.51}, "method": "One small cell of this glass, which a learned potential quenched from the melt. r²SCAN in the DFT code relaxed the atoms without spin, in a cell whose volume the potential had set, and HSE06 was run on the result. A gap lies between a cell's highest filled and lowest empty levels at Γ, so tail and defect states count. The formation energy is from the elements' crystals and O₂ and N₂ molecules, with no correction. The quench is many orders of magnitude faster than any real melt's, and the glass has no hydrogen or pores, so a deposited film may be denser or lighter. This composition may crystallise or unmix when it is really melted.", "check_against_measurements": "None of these values has been checked against measurements.", "atoms_in_the_cell": {"Al": 6, "Mg": 14, "O": 47, "Si": 12}, "shows_crystalline_order": false, "formation_energy_ev_per_atom": -2.952, "r2scan_gap_ev": 4.349, "hse06_gap_ev": 5.452, "relaxation": {"converged": true, "steps": 5, "energy_change_ev": -0.062, "largest_force_left_ev_per_angstrom": 0.052}, "structure_from_the_learned_potential": {"cubic_cell_side_angstrom": 9.95, "positions_angstrom": {"Al": [[5.18, 0.527, 8.551], [0.439, 5.349, 1.861], [0.013, 2.875, 7.334], [6.1, 0.071, 3.925], [0.025, 8.328, 6.843], [0.004, 4.16, 4.78]], "Mg": [[2.251, 2.824, 2.521], [0.405, 8.144, 0.203], [2.638, 0.263, 5.128], [7.709, 2.577, 5.068], [7.613, 4.971, 7.359], [5.636, 2.683, 2.478], [7.956, 6.372, 4.809], [1.323, 1.617, 0.199], [7.79, 5.209, 0.245], [0.665, 7.292, 3.896], [6.743, 0.327, 1.056], [5.425, 5.791, 2.212], [2.734, 3.462, 7.143], [7.485, 8.139, 8.916]], "O": [[0.758, 5.208, 3.609], [3.449, 6.419, 0.415], [4.749, 4.18, 5.921], [3.361, 9.026, 1.297], [1.404, 2.001, 8.146], [6.912, 8.97, 2.7], [8.388, 4.492, 5.543], [5.858, 2.156, 4.472], [0.611, 7.344, 8.179], [3.897, 3.424, 3.467], [9.915, 6.077, 0.33], [4.725, 9.104, 4.608], [8.616, 1.852, 6.794], [3.075, 1.736, 0.99], [8.802, 7.052, 2.963], [8.513, 8.652, 0.719], [3.506, 0.302, 8.054], [9.223, 2.787, 3.863], [1.439, 7.298, 1.909], [2.605, 0.861, 3.28], [3.846, 4.039, 9.092], [7.513, 0.317, 5.028], [3.982, 7.079, 2.863], [9.4, 4.264, 8.254], [2.275, 8.286, 4.495], [8.867, 4.269, 1.696], [6.853, 6.682, 1.224], [6.567, 4.281, 8.854], [9.554, 7.337, 5.518], [6.499, 6.257, 6.401], [8.463, 9.178, 7.393], [1.189, 9.771, 9.39], [5.475, 4.122, 1.204], [1.279, 9.672, 6.679], [3.409, 2.037, 5.81], [5.475, 1.953, 9.585], [6.114, 5.564, 3.998], [1.95, 4.435, 1.213], [0.36, 2.119, 1.686], [7.532, 1.956, 1.98], [1.014, 3.57, 6.067], [8.317, 6.382, 8.514], [4.07, 6.61, 5.422], [5.135, 0.745, 2.381], [6.214, 0.758, 7.177], [6.033, 9.282, 9.48], [1.714, 5.14, 8.588]], "Si": [[7.684, 0.462, 6.65], [5.378, 5.65, 5.444], [7.791, 7.812, 1.953], [3.531, 0.553, 1.994], [0.045, 5.831, 8.645], [5.374, 3.553, 9.622], [3.783, 7.793, 4.385], [8.94, 2.72, 2.243], [4.426, 2.889, 4.903], [3.007, 7.493, 1.587], [2.727, 5.015, 9.843], [1.913, 0.35, 8.048]]}}, "structure_relaxed_by_dft": {"cubic_cell_side_angstrom": 9.95, "positions_angstrom": {"Al": [[5.196, 0.525, 8.568], [0.428, 5.338, 1.847], [0.02, 2.882, 7.32], [6.104, 0.053, 3.939], [0.017, 8.334, 6.84], [9.948, 4.162, 4.772]], "Mg": [[2.246, 2.831, 2.525], [0.405, 8.135, 0.192], [2.656, 0.256, 5.147], [7.714, 2.566, 5.058], [7.597, 4.997, 7.349], [5.619, 2.678, 2.475], [7.948, 6.387, 4.807], [1.342, 1.616, 0.204], [7.792, 5.213, 0.238], [0.664, 7.284, 3.896], [6.748, 0.298, 1.088], [5.429, 5.803, 2.193], [2.741, 3.479, 7.144], [7.462, 8.127, 8.926]], "O": [[0.766, 5.191, 3.591], [3.437, 6.429, 0.414], [4.778, 4.179, 5.917], [3.334, 9.039, 1.314], [1.413, 2.008, 8.149], [6.918, 8.932, 2.727], [8.382, 4.494, 5.535], [5.854, 2.159, 4.471], [0.603, 7.355, 8.179], [3.89, 3.408, 3.477], [9.905, 6.075, 0.326], [4.72, 9.095, 4.615], [8.624, 1.854, 6.788], [3.076, 1.733, 1.02], [8.812, 7.027, 2.958], [8.522, 8.646, 0.73], [3.513, 0.308, 8.067], [9.241, 2.774, 3.861], [1.432, 7.302, 1.905], [2.609, 0.873, 3.316], [3.84, 4.048, 9.084], [7.529, 0.313, 5.036], [3.983, 7.08, 2.859], [9.398, 4.274, 8.232], [2.27, 8.287, 4.496], [8.864, 4.251, 1.694], [6.865, 6.686, 1.218], [6.561, 4.285, 8.84], [9.548, 7.353, 5.509], [6.505, 6.281, 6.366], [8.459, 9.183, 7.409], [1.196, 9.772, 9.39], [5.472, 4.124, 1.205], [1.283, 9.678, 6.679], [3.421, 2.041, 5.828], [5.467, 1.964, 9.59], [6.118, 5.562, 3.976], [1.935, 4.425, 1.179], [0.357, 2.092, 1.684], [7.528, 1.951, 1.988], [1.026, 3.574, 6.053], [8.308, 6.387, 8.518], [4.06, 6.59, 5.406], [5.13, 0.733, 2.39], [6.227, 0.774, 7.189], [6.036, 9.286, 9.505], [1.712, 5.165, 8.556]], "Si": [[7.69, 0.462, 6.657], [5.386, 5.655, 5.422], [7.81, 7.8, 1.955], [3.52, 0.556, 2.028], [0.024, 5.843, 8.639], [5.373, 3.565, 9.624], [3.775, 7.793, 4.385], [8.943, 2.706, 2.247], [4.428, 2.89, 4.908], [3.002, 7.495, 1.597], [2.713, 5.029, 9.819], [1.921, 0.349, 8.047]]}}, "run_times": ["a learned potential's quench at 7 K/ps in LAMMPS, 4 melts to a run, 4 runs (398 to 400 atoms): 3,929 to 5,054 s each on 4 vCPUs (AMD EPYC).", "a learned potential's quench of 6 small cells in LAMMPS (79 atoms): 212 s on 4 vCPUs (AMD EPYC).", "r²SCAN relaxation, 6 runs (79 atoms): 21 to 43 s each on 16 vCPUs (AMD EPYC, Intel Xeon).", "r²SCAN single point, 6 runs (79 atoms): 6 to 16 s each on 16 vCPUs (AMD EPYC, Intel Xeon).", "HSE06 single point, 6 runs (79 atoms): 13 to 37 s each on 16 vCPUs (AMD EPYC, Intel Xeon)."]}